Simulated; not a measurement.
{"subject": "Diffusion of B as an interstitial along the (103)[010] symmetric tilt boundary of MoSi2 (C11b)", "series": ["Interstitials diffusing along the (103)[010] symmetric tilt boundary of MoSi2 (C11b), in which the moving element changes", "Diffusion of B as an interstitial along grain boundaries of MoSi2 (C11b), in which the boundary changes"], "method": "Plane-wave PAW r²SCAN, at a cutoff of 450 eV, with no spin–orbit coupling, zero-point energy, tunnelling or entropy. The periodic cell has 180 sites and one defect, 10.1 Å from its images. Its size is fixed, as are the atoms at its second boundary, 12.1 Å away. The perfect crystal's cell has 81 sites, and meshes that are about as dense. The perfect crystal's lowest form was also relaxed in r²SCAN in a cell of 432 sites. That changes its lowest energy by -0.38 eV in r²SCAN, -0.33 eV in PBEsol and -0.31 eV in RPBE, and the segregation energies count from there. The perfect crystal's barriers are still the smaller cell's. A learned potential proposed the defect's forms and the hops between them, some of several atoms at once, within about 4.5 Å of the boundary. An optimiser of ours then relaxed on r²SCAN's forces the forms that might be lowest, and the forms and saddles of the lowest routes, aiming at 0.03 eV/Å, on 4 k-points and with a Gaussian smearing of 0.25 eV. Those runs had no spin. Hops in which atoms pass from site to site in a ring round the cell, or that take an antisite about half its width from the rest of the defect, were left out. Each relaxed hop was traced from end to end, in steps that move no atom by more than about 1 Å, so a short one may have no points but its ends and its top. No frequencies were calculated. Each energy is a single point on 24 k-points, with a search for lower electronic states, extrapolated from a smearing of 0.15 eV. There the program solves a few k-points and interpolates to the rest, and the search's trials take a coarser mesh. The other methods are such single points on r²SCAN's deciding structures, on 24 k-points, scaled to their own volume of MoSi2: PBEsol (300 eV, lengths × 0.9978) and RPBE (300 eV, lengths × 1.0101). Lengths, charges and moments are r²SCAN's. A route is a chain of hops that carries B on without end, at least partly along the named direction, and its migration barrier is its highest point over that defect's lowest form. Each migration barrier counts from the lowest state in its own cell, so where the boundary binds the mover it can have a higher one than the crystal and still carry more.", "known_errors": "In random cases without a gap, a second search, twice as hard and on another potential, changed the easiest direction's value by 0.03 eV on average (2% of the mean value), and by over 0.1 eV in 4 of 32, and the other direction's by 0.02 eV on average (1% of the mean value), and by over 0.1 eV in 3 of 32. In tests, mostly of metals' grain boundaries, a new search in a cell of about twice the area changed the easiest direction's value by 0.15 eV on average (8% of the mean value), and by over 0.1 eV in 7 of 12, and the other direction's by 0.13 eV on average (6% of the mean value), and by over 0.1 eV in 3 of 11. One ordered boundary or interface at 0 K isn't a real one, which is more disordered and has many routes. In MoSi2 and WSi2 a defect's energy can converge slowly with the cell's size. So a weak binding's sign may differ at a lower coverage. ", "lab_check": "Too few measurements could be compared to pass or fail our migration barriers in conducting compounds. The mean error of r²SCAN was 1.56 eV for 3 loosely measured activation energies of guests in films of TiN (205% of their size, with all of ours too high). Such measurements disagree widely, and a film may have open gaps between its grains.", "clean_boundary": {"method": "r²SCAN", "crystal": "C11b", "disorientation_deg": 78.4, "energy_J_m2": 0.788, "excess_volume_A": -0.0, "work_of_separation_J_m2": 4.03, "roomiest_hole_radius_A": 1.75, "roomiest_hole_radius_in_the_bulk_A": 1.73, "repeat_in_coincidence_cells": 1, "found_by": "A search of 3,470 trials on interatomic potentials, ranked by the learned PET-MAD, varied the grains' slide, the boundary's number of atoms and its repeat, at the crystal's composition. r²SCAN relaxed the lowest candidates, and this is the lowest of those that ended soundly, or the simplest that ties with it."}, "in_the_perfect_crystal": [{"defect": "B as an interstitial", "searched": {"PET-MAD": {"starts": 30, "forms": 3, "paths": 15}, "r²SCAN": {"forms": 2, "paths": 1, "further_tops_looked_at": 1}}, "forms": [{"form": "A", "B": {"neighbours_A": {"Si": [1.99, 1.99, 1.99, 1.99], "Mo": [2.48, 2.49, 2.49, 2.49]}, "next_atom_beyond_those_A": 3.63, "Voronoi_volume_A3": 8.9, "Bader_charge_e": -2.36}, "over_the_lowest_form_eV": {"r²SCAN": 0.0}}, {"form": "B", "B": {"neighbours_A": {"Mo": [1.91, 1.91], "Si": [2.11, 2.11, 2.11, 2.11]}, "next_atom_beyond_those_A": 3.11, "Voronoi_volume_A3": 8.6, "Bader_charge_e": -1.7}, "over_the_lowest_form_eV": {"r²SCAN": 1.64}}], "main_hops": [{"hop": 1, "between_forms": ["A", "B"], "atoms_that_move_A": [["B", 1.95]], "B_at_the_top": {"neighbours_A": {"Si": [1.96, 1.96, 2.49, 2.5, 2.53, 2.54], "Mo": [2.02, 2.02]}, "next_atom_beyond_those_A": 3.51, "Voronoi_volume_A3": 9.0, "Bader_charge_e": -1.57}, "top_over_its_two_ends_eV": {"r²SCAN": [2.15, 0.51]}, "top_over_the_lowest_form_eV": {"r²SCAN": 2.15}}], "lowest_route_in_any_direction": {"hops_in_a_repeat": 4, "repeat_A": 7.82, "highest_hop": 1, "migration_barrier_eV": {"r²SCAN": 2.15, "PBEsol": 1.95, "RPBE": 1.8}}}], "at_the_boundary": [{"defect": "B as an interstitial", "searched": {"PET-MAD": {"starts": 98, "forms": 13, "paths": 259}, "r²SCAN": {"forms": 8, "paths": 13, "further_tops_looked_at": 47}}, "forms": [{"form": "A", "B": {"height_A": 0.0, "neighbours_A": {"Si": [1.91, 1.91, 1.96], "Mo": [2.17, 2.17, 2.29]}, "next_atom_beyond_those_A": 3.24, "Voronoi_volume_A3": 8.8, "Bader_charge_e": -2.34}, "over_the_lowest_form_eV": {"r²SCAN": 0.0}}, {"form": "B", "B": {"height_A": 0.85, "neighbours_A": {"Si": [1.88, 1.97, 2.0, 2.0]}, "next_atom_beyond_those_A": 2.35, "Voronoi_volume_A3": 8.8, "Bader_charge_e": -2.54}, "over_the_lowest_form_eV": {"r²SCAN": 0.09}}, {"form": "C", "B": {"height_A": 2.55, "neighbours_A": {"Si": [1.99, 1.99, 2.0, 2.0], "Mo": [2.45, 2.45, 2.5, 2.51]}, "next_atom_beyond_those_A": 3.59, "Voronoi_volume_A3": 8.9, "Bader_charge_e": -2.34}, "over_the_lowest_form_eV": {"r²SCAN": 0.7}}, {"form": "D", "B": {"height_A": 3.54, "neighbours_A": {"Si": [1.99, 1.99, 1.99, 2.0], "Mo": [2.46, 2.46, 2.48, 2.48]}, "next_atom_beyond_those_A": 3.63, "Voronoi_volume_A3": 8.8, "Bader_charge_e": -2.35}, "over_the_lowest_form_eV": {"r²SCAN": 0.74}}, {"form": "E", "B": {"height_A": 2.94, "neighbours_A": {"Si": [1.81, 1.86]}, "next_atom_beyond_those_A": 2.19, "Voronoi_volume_A3": 9.9}, "atoms_between_sites": ["B", "Si"], "host_atoms_well_off_their_sites": 1, "over_the_lowest_form_eV": {"r²SCAN": 2.14}}], "main_hops": [{"hop": 1, "between_forms": ["B", "B"], "atoms_that_move_A": [["B", 1.69]], "B_at_the_top": {"height_A": 0.0, "neighbours_A": {"Si": [1.92, 1.92, 1.95, 2.26, 2.26], "Mo": [2.29]}, "next_atom_beyond_those_A": 3.01, "Voronoi_volume_A3": 9.1, "Bader_charge_e": -2.19}, "top_over_its_two_ends_eV": {"r²SCAN": [1.73, 1.73]}, "top_over_the_lowest_form_eV": {"r²SCAN": 1.82}}, {"hop": 2, "between_forms": ["C", "E"], "atoms_that_move_A": [["B", 2.14]], "B_at_the_top": {"height_A": 2.76, "neighbours_A": {"Si": [1.86, 2.32], "Mo": [2.12, 2.12]}, "next_atom_beyond_those_A": 2.49, "Voronoi_volume_A3": 10.5}, "top_over_its_two_ends_eV": {"r²SCAN": [1.87, 0.43]}, "top_over_the_lowest_form_eV": {"r²SCAN": 2.58}}, {"hop": 3, "between_forms": ["A", "C"], "atoms_that_move_A": [["B", 3.49]], "B_at_the_top": {"height_A": 1.69, "neighbours_A": {"Si": [1.95, 1.95], "Mo": [2.04, 2.08]}, "next_atom_beyond_those_A": 2.42, "Voronoi_volume_A3": 9.0, "Bader_charge_e": -1.67}, "top_over_its_two_ends_eV": {"r²SCAN": [2.71, 2.0]}, "top_over_the_lowest_form_eV": {"r²SCAN": 2.71}}, {"hop": 4, "between_forms": ["B", "A"], "atoms_that_move_A": [["B", 2.25]], "B_at_the_top": {"height_A": 0.61, "neighbours_A": {"Si": [1.87, 1.87, 2.22], "Mo": [1.99]}, "next_atom_beyond_those_A": 2.55, "Voronoi_volume_A3": 10.1, "Bader_charge_e": -1.59}, "top_over_its_two_ends_eV": {"r²SCAN": [2.68, 2.77]}, "top_over_the_lowest_form_eV": {"r²SCAN": 2.77}}, {"hop": 5, "between_forms": ["E", "D"], "atoms_that_move_A": [["B", 2.88], ["Si", 0.9]], "B_at_the_top": {"height_A": 2.81, "neighbours_A": {"Si": [1.83, 1.95], "Mo": [2.08, 2.08]}, "next_atom_beyond_those_A": 2.54, "Voronoi_volume_A3": 10.0, "Bader_charge_e": -1.6}, "top_over_its_two_ends_eV": {"r²SCAN": [0.68, 2.09]}, "top_over_the_lowest_form_eV": {"r²SCAN": 2.83}}], "lowest_route_along_[010]": {"hops_in_a_repeat": 3, "repeat_A": {"[010]": 3.2, "[-301]": 0.0}, "highest_hop": 4, "migration_barrier_eV": {"r²SCAN": 2.77, "PBEsol": 2.7, "RPBE": 2.53}}, "lowest_route_along_[-301]": {"hops_in_a_repeat": 5, "repeat_A": {"[010]": 1.6, "[-301]": 6.19}, "highest_hop": 5, "migration_barrier_eV": {"r²SCAN": 2.83, "PBEsol": 2.73, "RPBE": 2.6}}}], "result": {"in the perfect crystal": {"migration_barrier_eV": {"r²SCAN": 2.15, "PBEsol": 1.95, "RPBE": 1.8}}, "along [010]": {"migration_barrier_eV": {"r²SCAN": 2.77, "PBEsol": 2.7, "RPBE": 2.53}}, "along [-301]": {"migration_barrier_eV": {"r²SCAN": 2.83, "PBEsol": 2.73, "RPBE": 2.6}}, "segregation_energy_eV_negative_if_bound": {"r²SCAN": -0.51, "PBEsol": -0.56, "RPBE": -0.65}, "easiest_top_over_the_lowest_state_in_the_perfect_crystal_eV": {"r²SCAN": 2.25, "PBEsol": 2.13, "RPBE": 1.88}, "easiest_direction_less_the_perfect_crystal_eV": {"r²SCAN": 0.61, "PBEsol": 0.75, "RPBE": 0.73}, "agreement": "The methods agree on the sign. In r²SCAN, PBEsol and RPBE the migration barrier is higher along the boundary. They span 0.14 eV, or 19% of the largest.", "with_the_segregation_energy_counted": {"about": "That difference plus the segregation energy is the change in the activation energy of the flux that this defect carries, while it's dilute and in equilibrium with the perfect crystal. A strongly bound one soon fills its sites, and then gains less. Another defect may carry more.", "easiest_direction_less_the_perfect_crystal_eV": {"r²SCAN": 0.1, "PBEsol": 0.18, "RPBE": 0.08}, "agreement": "The methods agree on the sign. In r²SCAN, PBEsol and RPBE that flux has a higher activation energy along the boundary. They span 0.10 eV, or 56% of the largest."}, "log10_rates": {"about": "The common logarithm of (kT/h) exp(−E/kT), per second, with that migration barrier as E. The prefactor is assumed, and entropies and correlation are left out, so it may be off by a few powers of ten. It's for a defect that is already there.", "at_100_C": {"easiest direction": {"r²SCAN": -24.5, "PBEsol": -23.6, "RPBE": -21.3, "spread": 3.2}, "perfect crystal": {"r²SCAN": -16.1, "PBEsol": -13.4, "RPBE": -11.4, "spread": 4.7}}, "at_400_C": {"easiest direction": {"r²SCAN": -7.6, "PBEsol": -7.1, "RPBE": -5.8, "spread": 1.8}, "perfect crystal": {"r²SCAN": -2.9, "PBEsol": -1.5, "RPBE": -0.3, "spread": 2.6}}}}, "structures": {"of": "B as an interstitial, at the boundary, relaxed in r²SCAN", "cell_A": [[8.0044, 6.1925, 0.0], [-8.0044, 6.1925, 0.0], [0.0, 0.0, 24.2458]], "boundary_at_z_A": 12.12, "symbols": "Si Si Mo Si Si Mo Si Si Mo Si Si Mo Si Si Mo Si Si Mo Si Mo Si Si Mo Si Si Mo Si Mo Si Si Si Si Mo Si Si Mo Si Mo Si Si Mo Si Si Mo Si Mo Si Si Si Si Mo Si Mo Si Si Mo Si Si Mo Si Mo Si Si Si Si Mo Si Si Mo Si Mo Si Si Mo Si Si Mo Si Mo Si Si Si Si Mo Si Mo Si Si Mo Si Si Mo Si Mo Si Si Si Si Mo Si Si Mo Si Mo Si Si Mo Si Si Mo Si Mo Si Si Si Si Mo Si Mo Si Si Mo Si Si Mo Si Mo Si Si Si Si Mo Si Si Mo Si Mo Si Si Mo Si Si Mo Si Mo Si Si Si Si Mo Si Mo Si Si Mo Si Si Mo Si Mo Si Si Si Si Mo Si Si Mo Si Mo Si Si Mo Si Si Mo Si Mo Si Si B", "lowest_form_A": [[-2.4, 6.36, 0.0], [-4.0, 8.53, 0.0], [-2.4, 10.54, 0.0], [0.8, 6.36, 0.0], [-0.8, 8.53, 0.0], [0.8, 10.54, 0.0], [2.4, 0.17, 0.0], [0.8, 2.33, 0.0], [2.4, 4.34, 0.0], [4.0, 6.36, 0.0], [2.4, 8.53, 0.0], [4.0, 10.54, 0.0], [7.2, 6.36, 0.0], [5.6, 8.53, 0.0], [7.2, 10.54, 0.0], [-0.79, 10.11, 2.01], [-2.39, 12.19, 2.01], [-2.38, 8.06, 2.01], [-3.99, 7.63, 4.01], [-0.79, 11.77, 4.03], [-2.39, 9.72, 4.04], [-2.39, 11.34, 6.02], [-4.0, 9.29, 6.03], [-2.39, 7.24, 6.05], [-2.4, 8.86, 8.02], [-3.99, 6.81, 8.07], [-0.78, 10.94, 8.05], [-2.4, 10.54, 9.96], [-2.4, 6.4, 10.1], [-4.02, 8.48, 10.06], [-2.4, 12.35, 12.12], [-0.52, 10.06, 12.12], [-2.4, 8.1, 12.12], [-4.03, 8.48, 14.18], [-2.4, 6.4, 14.14], [-2.41, 10.54, 14.29], [-0.8, 10.94, 16.2], [-4.01, 6.81, 16.17], [-2.41, 8.86, 16.23], [-2.41, 7.24, 18.19], [-0.8, 9.29, 18.22], [-2.41, 11.34, 18.23], [-2.41, 9.72, 20.21], [-0.81, 11.77, 20.22], [-4.01, 7.63, 20.23], [-2.42, 8.06, 22.23], [-2.41, 12.19, 22.24], [-0.81, 10.11, 22.23], [2.41, 10.11, 2.01], [0.81, 12.19, 2.01], [0.82, 8.06, 2.01], [-0.79, 7.63, 4.01], [2.41, 11.77, 4.03], [0.81, 9.72, 4.04], [0.81, 11.34, 6.02], [-0.78, 9.29, 6.03], [0.81, 7.24, 6.06], [0.82, 8.86, 8.04], [-0.8, 6.81, 8.07], [2.43, 10.95, 8.06], [0.82, 10.52, 10.07], [0.8, 6.39, 10.09], [-0.77, 8.48, 10.06], [0.8, 12.2, 12.12], [2.42, 10.07, 12.12], [0.82, 8.04, 12.12], [-0.78, 8.48, 14.18], [0.8, 6.39, 14.16], [0.81, 10.52, 14.18], [2.41, 10.95, 16.18], [-0.81, 6.81, 16.17], [0.8, 8.86, 16.21], [0.79, 7.24, 18.19], [2.4, 9.29, 18.2], [0.8, 11.34, 18.22], [0.8, 9.72, 20.21], [2.4, 11.77, 20.22], [-0.81, 7.63, 20.23], [0.78, 8.06, 22.23], [0.79, 12.19, 22.24], [2.39, 10.11, 22.23], [4.01, 3.92, 2.01], [2.41, 6.0, 2.01], [2.42, 1.86, 2.01], [0.81, 1.44, 4.02], [4.01, 5.58, 4.03], [2.41, 3.52, 4.04], [2.41, 5.15, 6.02], [0.8, 3.1, 6.04], [2.41, 1.04, 6.06], [2.4, 2.67, 8.04], [0.81, 0.61, 8.07], [4.0, 4.75, 8.05], [2.39, 4.33, 10.06], [2.41, 0.2, 10.09], [0.79, 2.28, 10.08], [2.41, 6.01, 12.12], [3.72, 3.87, 12.12], [2.38, 1.84, 12.12], [0.79, 2.28, 14.16], [2.4, 0.19, 14.16], [2.38, 4.33, 14.18], [3.99, 4.75, 16.2], [0.8, 0.61, 16.18], [2.39, 2.67, 16.21], [2.39, 1.04, 18.19], [3.98, 3.1, 18.22], [2.39, 5.15, 18.22], [2.39, 3.52, 20.21], [3.99, 5.58, 20.22], [0.79, 1.44, 20.23], [2.38, 1.86, 22.23], [2.39, 6.0, 22.24], [3.99, 3.92, 22.23], [5.61, 10.11, 2.01], [4.01, 12.19, 2.01], [4.02, 8.06, 2.02], [2.41, 7.63, 4.02], [5.61, 11.78, 4.03], [4.01, 9.72, 4.04], [4.01, 11.35, 6.03], [2.41, 9.29, 6.04], [4.01, 7.24, 6.06], [4.01, 8.86, 8.05], [2.4, 6.8, 8.06], [5.61, 10.95, 8.08], [4.01, 10.53, 10.09], [4.0, 6.38, 10.06], [2.42, 8.47, 10.08], [4.0, 12.22, 12.12], [5.6, 10.06, 12.12], [4.0, 8.04, 12.12], [2.41, 8.47, 14.16], [3.99, 6.39, 14.19], [4.0, 10.53, 14.16], [5.6, 10.95, 16.17], [2.39, 6.8, 16.18], [4.0, 8.86, 16.2], [3.99, 7.24, 18.19], [5.6, 9.29, 18.2], [4.0, 11.35, 18.22], [4.0, 9.72, 20.2], [5.6, 11.77, 20.22], [2.39, 7.63, 20.23], [3.98, 8.06, 22.23], [3.99, 12.19, 22.24], [5.59, 10.11, 22.23], [8.81, 10.11, 2.01], [7.21, 12.19, 2.01], [7.22, 8.06, 2.02], [5.61, 7.63, 4.02], [8.81, 11.77, 4.03], [7.21, 9.72, 4.04], [7.21, 11.35, 6.03], [5.61, 9.29, 6.05], [7.21, 7.24, 6.06], [7.21, 8.86, 8.05], [5.61, 6.81, 8.05], [8.79, 10.95, 8.06], [7.21, 10.53, 10.09], [7.22, 6.39, 10.06], [5.61, 8.48, 10.08], [7.2, 12.22, 12.12], [8.78, 10.07, 12.12], [7.21, 8.04, 12.12], [5.6, 8.48, 14.16], [7.21, 6.38, 14.19], [7.19, 10.53, 14.16], [8.78, 10.95, 16.18], [5.6, 6.81, 16.19], [7.2, 8.86, 16.2], [7.2, 7.24, 18.19], [8.79, 9.29, 18.2], [7.19, 11.35, 18.22], [7.19, 9.72, 20.2], [8.79, 11.77, 20.22], [5.59, 7.63, 20.23], [7.18, 8.06, 22.23], [7.19, 12.19, 22.24], [8.8, 10.11, 22.23], [5.6, 4.2, 12.12]], "top_of_the_easiest_route_A": [[-2.4, 6.36, 0.0], [-4.0, 8.53, 0.0], [-2.4, 10.54, 0.0], [0.8, 6.36, 0.0], [-0.8, 8.53, 0.0], [0.8, 10.54, 0.0], [2.4, 0.17, 0.0], [0.8, 2.33, 0.0], [2.4, 4.34, 0.0], [4.0, 6.36, 0.0], [2.4, 8.53, 0.0], [4.0, 10.54, 0.0], [7.2, 6.36, 0.0], [5.6, 8.53, 0.0], [7.2, 10.54, 0.0], [-0.8, 10.12, 2.01], [-2.4, 12.2, 2.01], [-2.41, 8.06, 2.01], [-4.01, 7.64, 4.01], [-0.81, 11.79, 4.02], [-2.41, 9.73, 4.04], [-2.41, 11.36, 6.03], [-4.01, 9.31, 6.04], [-2.41, 7.26, 6.04], [-2.42, 8.89, 8.04], [-4.02, 6.83, 8.04], [-0.81, 10.98, 8.07], [-2.41, 10.56, 10.09], [-2.49, 6.41, 9.98], [-4.02, 8.5, 10.08], [-2.4, 12.22, 12.13], [-0.81, 10.09, 12.12], [-2.43, 8.1, 12.11], [-4.01, 8.47, 14.15], [-2.38, 6.38, 14.22], [-2.4, 10.53, 14.17], [-0.8, 10.94, 16.17], [-3.99, 6.8, 16.19], [-2.4, 8.85, 16.19], [-2.4, 7.22, 18.19], [-0.8, 9.28, 18.2], [-2.4, 11.33, 18.22], [-2.4, 9.71, 20.21], [-0.8, 11.76, 20.22], [-4.0, 7.62, 20.23], [-2.4, 8.05, 22.23], [-2.4, 12.18, 22.24], [-0.8, 10.1, 22.23], [2.4, 10.12, 2.01], [0.8, 12.2, 2.01], [0.79, 8.06, 2.01], [-0.81, 7.64, 4.01], [2.39, 11.79, 4.02], [0.79, 9.73, 4.03], [0.79, 11.37, 6.02], [-0.81, 9.32, 6.04], [0.8, 7.26, 6.04], [0.8, 8.89, 8.03], [-0.8, 6.84, 8.02], [2.37, 10.98, 8.04], [0.8, 10.55, 10.08], [0.89, 6.42, 9.98], [-0.81, 8.54, 10.04], [0.79, 12.23, 12.12], [2.41, 10.09, 12.13], [0.82, 8.09, 12.11], [-0.81, 8.46, 14.14], [0.81, 6.39, 14.18], [0.8, 10.52, 14.15], [2.41, 10.93, 16.17], [-0.79, 6.8, 16.2], [0.8, 8.86, 16.19], [0.81, 7.23, 18.2], [2.4, 9.28, 18.21], [0.81, 11.33, 18.22], [0.8, 9.71, 20.21], [2.4, 11.76, 20.23], [-0.8, 7.62, 20.23], [0.8, 8.05, 22.23], [0.8, 12.18, 22.24], [2.4, 10.1, 22.23], [4.0, 3.92, 2.01], [2.4, 6.0, 2.01], [2.39, 1.87, 2.01], [0.79, 1.45, 4.01], [4.0, 5.59, 4.02], [2.4, 3.54, 4.03], [2.4, 5.17, 6.02], [0.8, 3.12, 6.03], [2.38, 1.06, 6.04], [2.39, 2.69, 8.04], [0.79, 0.64, 8.06], [4.0, 4.78, 8.07], [2.4, 4.35, 10.07], [2.38, 0.22, 10.08], [0.79, 2.32, 10.1], [2.36, 6.0, 12.12], [3.99, 3.89, 12.11], [2.39, 1.86, 12.12], [0.81, 2.26, 14.18], [2.41, 0.19, 14.15], [2.39, 4.33, 14.15], [4.01, 4.74, 16.17], [0.82, 0.58, 16.19], [2.41, 2.65, 16.2], [2.41, 1.03, 18.19], [4.01, 3.09, 18.2], [2.42, 5.15, 18.24], [2.41, 3.51, 20.22], [4.01, 5.57, 20.23], [0.81, 1.43, 20.24], [2.41, 1.86, 22.24], [2.41, 5.99, 22.24], [4.01, 3.91, 22.23], [5.6, 10.12, 2.01], [4.0, 12.2, 2.01], [4.0, 8.06, 2.01], [2.4, 7.64, 4.01], [5.6, 11.79, 4.02], [4.0, 9.73, 4.03], [3.99, 11.36, 6.01], [2.39, 9.31, 6.03], [4.01, 7.26, 6.04], [3.99, 8.88, 8.02], [2.41, 6.83, 8.04], [5.6, 10.97, 8.02], [3.96, 10.55, 10.01], [4.0, 6.41, 10.09], [2.4, 8.5, 10.07], [4.03, 12.23, 12.11], [5.35, 9.99, 11.92], [3.98, 8.04, 12.12], [2.41, 8.48, 14.16], [4.0, 6.38, 14.15], [4.01, 10.52, 14.22], [5.6, 10.93, 16.24], [2.41, 6.8, 16.18], [4.01, 8.85, 16.21], [4.01, 7.23, 18.2], [5.6, 9.28, 18.24], [4.0, 11.33, 18.23], [4.0, 9.71, 20.22], [5.61, 11.77, 20.23], [2.41, 7.62, 20.23], [4.01, 8.05, 22.24], [4.0, 12.18, 22.24], [5.61, 10.11, 22.24], [8.8, 10.12, 2.01], [7.2, 12.2, 2.01], [7.2, 8.06, 2.01], [5.6, 7.64, 4.01], [8.8, 11.79, 4.02], [7.2, 9.73, 4.03], [7.2, 11.37, 6.01], [5.6, 9.31, 6.02], [7.2, 7.26, 6.05], [7.21, 8.9, 8.03], [5.6, 6.83, 8.06], [8.8, 10.96, 8.04], [7.22, 10.58, 9.98], [7.2, 6.41, 10.1], [5.62, 8.48, 10.04], [7.23, 12.54, 11.64], [8.76, 10.09, 12.17], [7.19, 8.07, 12.14], [5.61, 8.47, 14.19], [7.2, 6.39, 14.16], [7.26, 10.44, 14.43], [8.87, 10.95, 16.25], [5.6, 6.79, 16.19], [7.21, 8.8, 16.27], [7.21, 7.21, 18.2], [8.83, 9.28, 18.23], [7.21, 11.33, 18.24], [7.21, 9.71, 20.22], [8.81, 11.77, 20.23], [5.61, 7.62, 20.24], [7.21, 8.05, 22.24], [7.21, 12.18, 22.24], [8.81, 10.11, 22.24], [-1.47, 4.99, 12.74]]}, "run_times": ["search for forms and paths on the learned potential PET-MAD (181 atoms): 3,094 s on 16 vCPUs (AMD EPYC).", "r²SCAN relaxations of forms, paths and saddles in the DFT code, 14 runs (181 atoms): 23 to 234 s each on one H100.", "force constants on the learned potential PET-MAD, from which DFT's optimiser starts, 9 runs (181 atoms): 57 to 298 s each on 8 vCPUs (AMD EPYC, Intel Xeon).", "search for forms and paths on the learned potential PET-MAD, 14 runs (82 to 181 atoms): 2 to 2,277 s each on 8 vCPUs (AMD EPYC, Intel Xeon).", "r²SCAN single point, with a search for lower electronic states, in the DFT code, 12 runs (181 to 433 atoms): 29 to 69 s each on one H100.", "PBEsol stresses of the perfect crystal, for its lattice, in the DFT code (3 atoms): 20 s on 16 vCPUs (AMD EPYC).", "PBEsol single point, with a search for lower electronic states, in the DFT code, 5 runs (181 to 433 atoms): 17 to 35 s each on one H100.", "RPBE stresses of the perfect crystal, for its lattice, in the DFT code (3 atoms): 19 s on 16 vCPUs (AMD EPYC).", "RPBE single point, with a search for lower electronic states, in the DFT code, 5 runs (181 to 433 atoms): 20 to 32 s each on one H100.", "r²SCAN single point, with a search for lower electronic states, in the DFT code (180 atoms): 566 s on 16 vCPUs (AMD EPYC).", "PBEsol single point, with a search for lower electronic states, in the DFT code (180 atoms): 156 s on 16 vCPUs (AMD EPYC).", "RPBE single point, with a search for lower electronic states, in the DFT code (180 atoms): 185 s on 16 vCPUs (AMD EPYC).", "r²SCAN relaxations of forms, paths and saddles in the DFT code, 3 runs (82 atoms): 178 to 256 s each on 8 vCPUs (AMD EPYC, AMD EPYC 9755).", "r²SCAN single point, with a search for lower electronic states, in the DFT code, 5 runs (81 to 82 atoms): 230 to 514 s each on 8 vCPUs (AMD EPYC, AMD EPYC 9755, Intel Xeon).", "PBEsol single point, with a search for lower electronic states, in the DFT code, 4 runs (81 to 82 atoms): 78 to 122 s each on 8 vCPUs (AMD EPYC, AMD EPYC 9755).", "RPBE single point, with a search for lower electronic states, in the DFT code, 4 runs (81 to 82 atoms): 99 to 152 s each on 8 vCPUs (AMD EPYC, AMD EPYC 9755, Intel Xeon 6975P-C).", "r²SCAN relaxation (82 atoms): 219 s on 8 vCPUs (Intel Xeon).", "rev-vdW-DF2 stresses of the perfect crystal, for its lattice, in the DFT code (3 atoms): 36 s on 16 vCPUs (Intel Xeon).", "rev-vdW-DF2 single point, with a search for lower electronic states, in the DFT code, 2 runs (81 to 82 atoms): 112 to 179 s each on 8 vCPUs (AMD EPYC, Intel Xeon).", "r²SCAN relaxation (433 atoms): 22 s on one H100.", "rev-vdW-DF2 single point, with a search for lower electronic states, in the DFT code, 2 runs (432 to 433 atoms): 22 to 34 s each on one H100."]}